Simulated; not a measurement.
{"formula": "Fr2LiGdCl6", "space_group": "Fm-3m", "property": "magnetic ground state among collinear orders", "method": {"name": "r²SCAN+rVV10", "program": "dft", "known_error": "On compounds whose moments are Gd's in our tests, it told rightly whether a magnet has a net moment or is an antiferromagnet in 74 of 88, and gave a net moment to 14 of the 68 antiferromagnets."}, "notes": ["The moments are spins alone, and a site's is that within a sphere whose radius is about 0.4 of its atom's shortest bond.", "The values with spin–orbit coupling rest on a further run, with no atom moved and the spins started along c. All the others leave it out.", "Nearly all the compounds of Fr from which the hull is built are copies of like elements' compounds, so a missing competing phase is likelier than usual.", "The gap of a halide in r²SCAN+rVV10 is typically 25 to 35% too narrow, by our tests.", "With spin–orbit coupling a gap in r²SCAN+rVV10 is usually too narrow, so it needn't be nearer the real one than the gap without."], "caution": "Some of these results are doubtful; see the notes after them.", "values": {"magnetic_order": "ferromagnetic", "kind_of_order_is_decided_in_this_method": false, "net_moment_μB_per_formula_unit": 7.0, "magnetisation_T": 0.28, "site_moments_μB": {"Gd": 6.94}, "with_spin_orbit": {"sizes_of_spin_moments_μB": {"Gd": 6.91}, "net_spin_moment_μB_per_formula_unit": 6.97}, "without_it_on_the_same_k_points": {"sizes_of_spin_moments_μB": {"Gd": 6.94}, "net_spin_moment_μB_per_formula_unit": 7.0}, "list_of_orders": [{"order": "spins opposed in 2/3 of the Gd–Gd pairs at 7.43 Å", "energy_meV_per_magnetic_atom": -0.1}, {"order": "spins opposed in half of the Gd–Gd pairs at 7.43 Å", "energy_meV_per_magnetic_atom": 0.0}, {"order": "parallel spins", "energy_meV_per_magnetic_atom": 0}]}, "structure": {"cell": {"a": 10.509}, "sites": [["Fr", "8c", 0.25, 0.25, 0.25], ["Li", "4a", 0, 0, 0], ["Gd", "4b", 0.5, 0.5, 0.5], ["Cl", "24e", 0.2468, 0, 0]], "relaxed_in": "r²SCAN+rVV10", "starting_structure": "a guess, made by putting other elements into another crystal's structure, with its cell estimated from like compounds, by learned potentials and a fit to DFT's volumes"}, "ground_state": {"method": "r²SCAN+rVV10", "program": "dft", "energy_above_hull_meV_per_atom": 0}, "notes_on_the_results": {"notes": ["By their coarse meshes of k-points, the list's energies can be several meV off.", "The magnetic order is undecided, since the lowest states are too close to rank with confidence. One of them has opposed spins and no net moment, and the values are for another. The spins lie 7.4 Å or more apart and hardly couple, so they would be paramagnetic at all but the lowest temperatures.", "This is the lowest state found from three collinear starts. The list's distances and energies, per Gd, are from rougher runs with fewer k-points, on the structure relaxed from parallel spins. With the full k-points, and relaxed only where that promised a gain, the best other state lies within 0.1 meV per Gd of it."]}}